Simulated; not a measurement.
{"reaction": "Ir(Me-amd)(CO) + H2O → IrH(Me-amd)(OH)(CO)", "what": "Oxidative addition in the gas: the metal inserts into the O–H bond of H2O.", "abbreviations": {"Me-amd": "N,N'-dimethylacetamidinate, C4H9N2"}, "about": "One reaction of two uncharged molecules in the gas. The first is a precursor for atomic layer or chemical vapour deposition, a fragment of one or the product of its earlier exchanges, and the other a co-reactant, etchant, by-product or radical that it may meet. Such reactions run where doses overlap, and are only analogues of those on a surface. The reaction was listed by rule, so the same pair may react faster in another way, and its molecules may never have been made. Each is taken as a monomer, though some, such as BH3 and many of Al's, dimerise. Formulas show which atoms are joined, and no multiple bonds.", "method": {"program": "PySCF 2.15.1, in Gaussian basis sets with density fitting. Elements beyond Kr have scalar-relativistic core potentials, and lighter ones no relativity.", "search": "The learned potential OrbMol-v2 searched each molecule's shapes, conformers and spins. It sought the path from random guesses with the bonds half made, and by drawing the free molecules together, and followed each saddle down on both sides. Isomers of one complex are taken to interconvert freely.", "structures": "The lowest few forms of each molecule and the lowest path's saddles were relaxed in ωB97X-D3(BJ), in def2-TZVP with def2-SVP on C and H. So were that path's intermediates, and the reactants' complex and the deepest one where the potential binds them by over 34 kJ/mol, in one whole spin. That functional also gave the harmonic vibrations (by finite differences), the dipoles, the Mayer bond orders and the Hirshfeld charges, whose free atoms are spherical, spin-restricted Hartree–Fock ones.", "energies": "Single points on those structures in def2-TZVPD, with no counterpoise correction. ωB97M-V is the main method, and each molecule has the spin that is lowest in it. Open shells are unrestricted, and so is a singlet saddle, pair's complex or molecule with a partly filled d shell, where ωB97X-D3(BJ) finds that lower. Those states were tested for stability only in that functional, from which the others start. The d⁰ molecules of Cr, Ru and Os were tested too, unless a doubt says otherwise, but are taken as open shells only where all four functionals prefer that by 8 kJ/mol or more, since exact exchange favours it. Other singlet molecules are restricted and untested. r²SCAN has no exact exchange, and usually puts barriers too low. Spin–orbit coupling is left out, but for the levels of free O, OH and halogen atoms, which are from separate first-order PBE0 runs in our DFT code.", "thermal_terms": "Ideal gases at 1 bar, of rigid rotors with unscaled harmonic vibrations, each in one conformer. The entropy of modes under about 100 cm⁻¹ is damped by Grimme's formula. All the methods share these terms.", "rates": "Transition-state theory from the free reactants over each saddle, with Eckart's tunnelling. That is in series with their meeting, as hard spheres 5 Å across, and with the products' parting, by detailed balance with such a meeting (or for a single product, with its falling apart at kT/h). They're forward rates, in the limit of high pressure, with any complex in a steady state. An error of 10 kJ/mol changes one eightfold at 300 °C. The shared entropies' error can be tenfold too, and isn't in the spread."}, "known_errors": ["Against measurements on small molecules, ωB97M-V missed three of our five marks. Its reaction enthalpies are off by 7 kJ/mol on average (8%) in 27 cases with no transition metal, which passed, and by 20 (24%) in 14 with one, which missed. Its 16 rates of abstraction are off threefold on average, which passed. Its 12 other rates are off twentyfold, and their changes between like cases by 106%, which missed. The worst are its only two of transition metals: Ti(NMe2)4 with NH3 is ten million times too slow, for no known reason, and Fe(CO)4 with H2, which changes spin, 20,000 times too fast. Its 20 activation energies are off by 7 kJ/mol (42%), which missed. In that order CCSD(T), which lacks that Ti case, is off by 6%, 16%, elevenfold, eightfold and 21%. Four more cases have no calculated rate. Nearly all the rates are of silanes and germanes, and none is of Mo, W, Ru, Rh or Ir, nor of an exchange between centres, a silylation, an addition to an oxo or a transfer of O.", "In 47 random cases with a rate, most of them small, a separate search from other random starts gave one over ten times higher in 1 (2%), by 300,000 times, and over ten times lower in 2.", "DFT refines only the potential's lowest saddle for a stage, unless that fails. "], "molecules": {"Ir(Me-amd)(CO)": {"spin": "singlet", "charges_e": ["Ir +0.06"], "dipole_D": 4.71, "symmetry_number": 1}, "H2O": {"spin": "singlet", "reacting_bonds": ["O–H 0.96 Å, order 1.00"], "dipole_D": 2.05, "symmetry_number": 2}, "IrH(Me-amd)(OH)(CO)": {"spin": "singlet", "reacting_bonds": ["Ir–O 1.96 Å, order 0.91", "Ir–H 1.54 Å, order 0.95"], "charges_e": ["Ir +0.26"], "dipole_D": 4.0, "symmetry_number": 1}}, "the_parted_bond_in_the_product": "O–H 3.00 Å, order 0.03", "reaction_enthalpy_at_298_K_kJ_mol": {"ωB97M-V": -118.5, "PW6B95-D3(BJ)": -110.8, "PBE0-D3(BJ)": -120.5, "r²SCAN-D4": -140.2, "range": "29.4 kJ/mol, 24% of their mean size", "signs": "agree"}, "of_which_zero_point_kJ_mol": 5.4, "reaction_entropy_at_298_K_J_mol_K": -162.4, "ωB97M-V_reaction_free_energy_at_1_bar_kJ_mol": {"100 °C": -58.0, "200 °C": -42.0, "300 °C": -26.1, "400 °C": -10.6}, "paths": [{"whole_spin": "singlet", "tries": 264, "path": "The lowest found. A lower one may exist.", "stages": [{"saddle_between": "the reactants' complex and the product, by descents on the potential, whose saddle is like this one", "imaginary_mode_cm-1": "1146i", "enthalpy_over_the_free_reactants_at_298_K_kJ_mol": {"ωB97M-V": -34.7, "PW6B95-D3(BJ)": -32.9, "PBE0-D3(BJ)": -43.5, "r²SCAN-D4": -62.9, "range": "30.0 kJ/mol, 69% of their mean size", "signs": "agree"}, "of_which_zero_point_kJ_mol": -1.2, "entropy_at_298_K_J_mol_K": -160.8, "parting": ["O–H 1.39 Å, order 0.33"], "forming": ["Ir–O 2.09 Å, order 0.61", "Ir–H 1.61 Å, order 0.73"], "charge_on_the_first_reactants_atoms_e": 0.07, "structure_Å": "Ir 0.00 0.00 0.00; C -0.22 -3.11 -1.18; H -0.67 -3.37 -2.16; H 0.58 -3.84 -0.97; H -1.00 -3.24 -0.41; N 0.23 -1.75 -1.13; C 1.18 -1.21 -1.88; C 1.99 -1.92 -2.92; H 3.02 -2.07 -2.55; H 2.05 -1.32 -3.84; H 1.56 -2.90 -3.16; N 1.32 0.08 -1.55; C 2.42 0.93 -1.94; H 3.29 0.81 -1.26; H 2.10 1.98 -1.90; H 2.75 0.72 -2.97; C 0.11 1.69 0.70; O 0.22 2.76 1.11; O -1.37 -0.80 1.36; H 0.00 -0.62 1.48; H -1.75 -0.11 1.91"}], "lowest_complexes_found": [{"what": "the reactants' complex", "enthalpy_over_the_free_reactants_at_298_K_kJ_mol": {"ωB97M-V": -101.1, "PW6B95-D3(BJ)": -96.1, "PBE0-D3(BJ)": -100.5, "r²SCAN-D4": -103.4, "range": "7.3 kJ/mol, 7% of their mean size", "signs": "agree"}, "entropy_at_298_K_J_mol_K": -150.9, "parting": ["O–H 0.97 Å, order 0.96"], "forming": ["Ir–O 2.17 Å, order 0.34", "Ir–H 2.62 Å, order 0.00"], "charge_on_the_first_reactants_atoms_e": -0.24}]}], "rates": {"°C": [100, 200, 300, 400], "log10_rate_constant_cm3_per_molecule_and_s": {"ωB97M-V": [-10.0, -10.8, -11.3, -11.6], "PW6B95-D3(BJ)": [-10.3, -11.0, -11.5, -11.8], "PBE0-D3(BJ)": [-9.4, -9.9, -10.5, -10.9], "r²SCAN-D4": [-9.3, -9.2, -9.3, -9.6], "range": [1.0, 1.8, 2.2, 2.2]}, "ωB97M-V_log10_chance_per_collision": [-0.8, -1.6, -2.1, -2.5], "ωB97M-V_limited_at_300_°C_by": "a saddle", "ωB97M-V_tunnelling_factor_at_the_highest_saddle": [1.0, 1.0, 1.0, 1.0]}, "doubts": ["A single product has to lose its energy in collisions, so at a reactor's low pressure the rate can be far lower, or the product may fall apart in another way.", "Some of these results are doubtful; see the notes after them."], "notes_on_the_results": {"doubts": ["Its highest saddle lies below the free reactants in electronic energy, where transition-state theory overstates the rate. No barrier was sought on the way into the complex before it."]}, "run_times": ["search over shapes, conformers and spins, with the learned potential OrbMol-v2, 3 runs (3 to 21 atoms): 13 to 197 s each on 4 vCPUs (AMD EPYC, Intel Xeon).", "ωB97X-D3(BJ) relaxations and vibrations, and single points in four functionals, in PySCF, 2 runs (18 to 21 atoms): 2,365 to 2,534 s each on 8 vCPUs (AMD EPYC).", "ωB97X-D3(BJ) relaxations and vibrations, and single points in four functionals, in PySCF (3 atoms): 18 s on 4 vCPUs (AMD EPYC).", "search for a reaction's path, with the learned potential OrbMol-v2, 3 runs (21 atoms): 462 to 769 s each on 16 vCPUs (AMD EPYC, Intel Xeon).", "ωB97X-D3(BJ) saddle search and vibrations, and single points in four functionals, in PySCF (21 atoms): 2,145 s on 8 vCPUs (AMD EPYC).", "ωB97X-D3(BJ) relaxation of a complex, its vibrations, and single points in four functionals, in PySCF (21 atoms): 2,199 s on 8 vCPUs (AMD EPYC)."]}